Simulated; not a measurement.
{"reaction": "Ru(EtCp)(dmpd) + SiH(NH2)3 → RuH(EtCp) + Si(NH2)3(CH(C(CH2)(CH3))2)", "site": "SiH(NH2)3 stands for a hydride on nitride. The surface is silicon nitride.", "what": "Exchange. It breaks Ru–C and Si–H, and makes Ru–H and Si–C.", "abbreviations": {"dmpd": "2,4-dimethylpentadienyl, C7H11", "EtCp": "ethylcyclopentadienyl, C7H9"}, "about": "In area-selective deposition, unwanted growth often starts at a few sites or flaws of the surface that should stay bare. This is one first reaction at such a site, of a precursor, a fragment of one, an inhibitor, a co-reactant or a by-product. The second reactant is a small molecule that stands for one site of a surface, and its other groups only cap the bonds that would go on into the solid. It's free in the gas, so it lacks the solid's stiffness, crowding and neighbouring sites, and a cap that bends round and binds can set a value or a trend. Each molecule is taken as a monomer, though some dimerise, as many of Al's do. The entropies and rates are those of two free molecules, so they don't give a chance of sticking to a surface. The reaction was listed by rule, so the same pair may react faster in another way, and its molecules may never have been made. A complex may be held by a cap, and needn't be the lowest. Formulas show which atoms were joined at the start, and no multiple bonds.", "method": {"program": "PySCF 2.15.1, in Gaussian basis sets with density fitting. Elements beyond Kr have scalar-relativistic core potentials, and lighter ones no relativity.", "search": "The learned potential OrbMol-v2 searched each molecule's shapes, conformers and spins. It sought the path from random guesses with the bonds half made, and by drawing the free molecules together, and followed each saddle down on both sides. Isomers of one complex are taken to interconvert freely.", "structures": "The lowest few forms of each molecule and the lowest path's saddles were relaxed in ωB97X-D3(BJ), in def2-TZVP with def2-SVP on C and H. So were that path's intermediates, and the reactants' complex and the deepest one where the potential binds them by over 34 kJ/mol, in one whole spin. That functional also gave the harmonic vibrations (by finite differences), the dipoles, the Mayer bond orders and the Hirshfeld charges, whose free atoms are spherical, spin-restricted Hartree–Fock ones.", "energies": "Single points on those structures in def2-TZVPD, with no counterpoise correction. ωB97M-V is the main method, and each molecule has the spin that is lowest in it. Open shells are unrestricted, and so is a singlet saddle, pair's complex or molecule with a partly filled d shell, where ωB97X-D3(BJ) finds that lower. Those states were tested for stability only in that functional, from which the others start. The d⁰ molecules of Cr, Ru and Os were tested too, unless a doubt says otherwise, but are taken as open shells only where all four functionals prefer that by 8 kJ/mol or more, since exact exchange favours it. Other singlet molecules are restricted and untested. r²SCAN has no exact exchange, and usually puts barriers too low. Spin–orbit coupling is left out, but for the levels of free O, OH and halogen atoms, which are from separate first-order PBE0 runs in our DFT code.", "thermal_terms": "Ideal gases at 1 bar, of rigid rotors with unscaled harmonic vibrations, each in one conformer. The entropy of modes under about 100 cm⁻¹ is damped by Grimme's formula. All the methods share these terms."}, "known_errors": ["Against measurements on small molecules, ωB97M-V missed three of our five marks. Its reaction enthalpies are off by 7 kJ/mol on average (8%) in 27 cases with no transition metal, which passed, and by 20 (24%) in 14 with one, which missed. Its 16 rates of abstraction are off threefold on average, which passed. Its 12 other rates are off twentyfold, and their changes between like cases by 106%, which missed. The worst are its only two of transition metals: Ti(NMe2)4 with NH3 is ten million times too slow, for no known reason, and Fe(CO)4 with H2, which changes spin, 20,000 times too fast. Its 20 activation energies are off by 7 kJ/mol (42%), which missed. In that order CCSD(T), which lacks that Ti case, is off by 6%, 16%, elevenfold, eightfold and 21%. Four more cases have no calculated rate. Nearly all the rates are of silanes and germanes, and none is of Mo, W, Ru, Rh or Ir, nor of an exchange between centres, a silylation, an addition to an oxo or a transfer of O.", "In 47 random cases with a rate, most of them small, a separate search from other random starts gave one over ten times higher in 1 (2%), by 300,000 times, and over ten times lower in 2.", "DFT refines only the potential's lowest saddle for a stage, unless that fails. ", "No site's model was checked against a measurement on a surface. So a small difference between two sites may be chance."], "molecules": {"Ru(EtCp)(dmpd)": {"spin": "singlet", "reacting_bonds": ["Ru–C 2.13 Å, order 0.51; summed over that group's 5 donor atoms, 2.96"], "charges_e": ["Ru +0.34"], "dipole_D": 1.03, "symmetry_number": 1}, "SiH(NH2)3": {"spin": "singlet", "reacting_bonds": ["Si–H 1.49 Å, order 0.95"], "charges_e": ["Si +0.42"], "dipole_D": 1.11, "symmetry_number": 1}, "RuH(EtCp)": {"spin": "singlet", "reacting_bonds": ["Ru–H 1.66 Å, order 0.91"], "charges_e": ["Ru +0.29"], "dipole_D": 2.0, "symmetry_number": 1}, "Si(NH2)3(CH(C(CH2)(CH3))2)": {"spin": "singlet", "reacting_bonds": ["Si–C 1.90 Å, order 0.94"], "charges_e": ["Si +0.45"], "dipole_D": 1.09, "symmetry_number": 1}}, "reaction_enthalpy_at_298_K_kJ_mol": {"ωB97M-V": 282.7, "PW6B95-D3(BJ)": 292.8, "PBE0-D3(BJ)": 294.6, "r²SCAN-D4": 303.9, "range": "21.2 kJ/mol, 7% of their mean size", "signs": "agree"}, "of_which_zero_point_kJ_mol": -10.6, "reaction_entropy_at_298_K_J_mol_K": 50.9, "ωB97M-V_reaction_free_energy_at_1_bar_kJ_mol": {"100 °C": 264.2, "200 °C": 259.7, "300 °C": 255.2, "400 °C": 250.8}, "paths": [{"whole_spin": "singlet", "tries": 124, "path": "The lowest found, which DFT didn't confirm whole, so it has no rate. A lower one may exist.", "stages": [{"saddle_between": "an intermediate that of the reacting bonds has only the old Ru–C and the new Ru–H and the products' complex, by descents in DFT", "imaginary_mode_cm-1": "203i", "enthalpy_over_the_free_reactants_at_298_K_kJ_mol": {"ωB97M-V": 116.2, "PW6B95-D3(BJ)": 125.0, "PBE0-D3(BJ)": 120.2, "r²SCAN-D4": 117.8, "range": "8.8 kJ/mol, 7% of their mean size", "signs": "agree"}, "of_which_zero_point_kJ_mol": -0.9, "entropy_at_298_K_J_mol_K": -193.3, "parting": ["Ru–C 2.06 Å, order 0.66; summed over that group's 5 donor atoms, 1.53", "Si–H 2.97 Å, order 0.02"], "forming": ["Ru–H 1.60 Å, order 0.83", "Si–C 1.93 Å, order 0.90"], "charge_on_the_first_reactants_atoms_e": 0.03, "structure_Å": "Ru 0.00 0.00 0.00; C 2.97 -1.44 1.62; H 3.98 -1.85 1.65; H 2.26 -1.85 0.89; C 2.60 -0.45 2.45; C 3.54 0.11 3.49; H 4.52 -0.39 3.47; H 3.11 -0.01 4.49; H 3.69 1.19 3.33; C 1.22 0.18 2.40; H 1.07 0.74 3.34; C 1.04 1.22 1.29; C -0.26 1.77 1.17; H -0.38 2.69 0.59; H -0.99 1.65 1.97; C 2.25 2.00 0.84; H 2.58 2.69 1.65; H 2.01 2.62 -0.03; H 3.10 1.34 0.59; C -2.34 2.14 -1.85; H -2.39 2.11 -0.75; H -3.30 2.52 -2.23; H -1.56 2.86 -2.14; C -2.05 0.75 -2.41; H -2.07 0.77 -3.51; H -2.85 0.05 -2.10; C -0.74 0.16 -1.97; C 0.53 0.84 -1.87; H 0.68 1.91 -2.01; C 1.56 -0.13 -1.62; H 2.62 0.07 -1.49; C 0.93 -1.40 -1.54; H 1.42 -2.34 -1.29; C -0.47 -1.25 -1.76; H -1.20 -2.05 -1.80; N -1.56 -0.56 3.46; H -2.27 -0.36 2.77; H -1.55 0.14 4.18; Si -0.06 -1.19 2.88; H -1.51 -0.14 0.51; N -0.31 -2.43 1.72; H -0.18 -3.38 2.00; H -0.98 -2.32 0.97; N 0.70 -1.84 4.29; H 0.13 -2.38 4.92; H 1.64 -2.21 4.23"}], "lowest_complexes_found": [{"what": "the products' complex", "enthalpy_over_the_free_reactants_at_298_K_kJ_mol": {"ωB97M-V": 1.9, "PW6B95-D3(BJ)": 16.5, "PBE0-D3(BJ)": -1.8, "r²SCAN-D4": -1.0, "range": "18.3 kJ/mol, of values near zero", "signs": "too near zero to tell"}, "entropy_at_298_K_J_mol_K": -197.3, "parting": ["Ru–C 2.15 Å, order 0.70; summed over that group's 5 donor atoms, 2.60", "Si–H 4.67 Å, order 0.00"], "forming": ["Ru–H 1.57 Å, order 0.79", "Si–C 1.88 Å, order 0.95"], "charge_on_the_first_reactants_atoms_e": -0.04}]}], "doubts": ["Some of these results are doubtful; see the notes after them."], "notes_on_the_results": {"doubts": ["In DFT the singlet path stops at an intermediate, and the rest of the way wasn't followed, so a higher saddle may have been missed."]}, "run_times": ["search over shapes, conformers and spins, with the learned potential OrbMol-v2, 2 runs (28 to 35 atoms): 232 to 311 s each on 16 vCPUs (AMD EPYC).", "ωB97X-D3(BJ) relaxations and vibrations, and single points in four functionals, in PySCF, 3 runs (18 to 35 atoms): 2,195 to 7,988 s each on 16 vCPUs (AMD EPYC).", "search over shapes, conformers and spins, with the learned potential OrbMol-v2, 2 runs (11 to 18 atoms): 30 to 103 s each on 4 vCPUs (AMD EPYC).", "ωB97X-D3(BJ) relaxations and vibrations, and single points in four functionals, in PySCF (11 atoms): 147 s on 8 vCPUs (AMD EPYC).", "search for a reaction's path, with the learned potential OrbMol-v2 (46 atoms): 6,663 s on 16 vCPUs (AMD EPYC).", "ωB97X-D3(BJ) saddle search and vibrations, and single points in four functionals, in PySCF (46 atoms): 27,638 s on 32 vCPUs (AMD EPYC).", "ωB97X-D3(BJ) relaxation of a complex, its vibrations, and single points in four functionals, in PySCF (46 atoms): 22,016 s on 32 vCPUs (Intel Xeon)."]}